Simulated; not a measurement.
{"material": "Ni2In3", "structure_type": "space group P-3m1", "space_group": "P-3m1 (164)", "method": "Plane-wave PAW DFT, on a perfect, fully ordered crystal. r²SCAN, PBEsol and RPBE each relaxed it at 0 K within its space group, and searched its primitive cell for a lower electronic or magnetic state. Each keeps its own lattice. The main method is r²SCAN, whose lattice and moments any further method takes, with no such search. Spin–orbit coupling is left out unless it's named. The values are thermal means at 295 K over the interpolated bands' Fermi surface, of both spins. ρλ is the resistivity times the mean free path if every state has the same path, and at equal specularity and reflection a lower one usually means that walls and grain boundaries cost less. Its mean is that of the mean conductivity. The ballistic conductance is per area of the named plane. Sheets are counted in the double-zone scheme where the space group sticks bands together. A separate HSE06 run did search for a lower state, and the doubts give its result. These values have no lab check of their own.", "conventional_cell_by_method": {"r²SCAN": {"a_A": 4.3838, "c_A": 5.289}, "PBEsol": {"a_A": 4.3597, "c_A": 5.2633}, "RPBE": {"a_A": 4.493, "c_A": 5.4004}}, "primitive_cell_in_r²SCAN": {"vectors_A": [[4.3838, 0.0, 0.0], [-2.1919, 3.7965, 0.0], [0.0, 0.0, 5.289]], "fractional_sites": [["Ni", 0.3333, 0.6667, 0.1413], ["Ni", 0.6667, 0.3333, 0.8587], ["In", 0.0, 0.0, 0.0], ["In", 0.3333, 0.6667, 0.6466], ["In", 0.6667, 0.3333, 0.3534]]}, "by_method": {"r²SCAN": {"rho_lambda_1e-16_ohm_m2": {"along a": 12.9, "along c": 19.8, "mean": 14.6}, "ballistic_conductance_1e15_S_m2": {"(0001)": 0.429, "(10-10)": 0.551, "(11-20)": 0.539, "(10-11)": 0.524, "mean over all planes": 0.514}, "area_of_both_spins_per_A2": 20.9, "mean_speed_1e5_m_s": 7.99, "states_per_eV_and_atom": 0.315}, "PBEsol": {"rho_lambda_1e-16_ohm_m2": {"along a": 12.5, "along c": 18.9, "mean": 14.1}, "ballistic_conductance_1e15_S_m2": {"(0001)": 0.446, "(10-10)": 0.571, "(11-20)": 0.557, "(10-11)": 0.544, "mean over all planes": 0.533}, "area_of_both_spins_per_A2": 21.7, "mean_speed_1e5_m_s": 7.68, "states_per_eV_and_atom": 0.332}, "RPBE": {"rho_lambda_1e-16_ohm_m2": {"along a": 13.4, "along c": 20.4, "mean": 15.1}, "ballistic_conductance_1e15_S_m2": {"(0001)": 0.41, "(10-10)": 0.531, "(11-20)": 0.518, "(10-11)": 0.508, "mean over all planes": 0.497}, "area_of_both_spins_per_A2": 20.3, "mean_speed_1e5_m_s": 7.23, "states_per_eV_and_atom": 0.363}, "r²SCAN with spin–orbit coupling": {"rho_lambda_1e-16_ohm_m2": {"along a": 12.9, "along c": 20.0, "mean": 14.6}, "ballistic_conductance_1e15_S_m2": {"(0001)": 0.425, "(10-10)": 0.551, "(11-20)": 0.539, "(10-11)": 0.523, "mean over all planes": 0.513}, "area_of_both_spins_per_A2": 20.9, "mean_speed_1e5_m_s": 7.93, "states_per_eV_and_atom": 0.316}, "LAK": {"rho_lambda_1e-16_ohm_m2": {"along a": 13.5, "along c": 21.2, "mean": 15.3}, "ballistic_conductance_1e15_S_m2": {"(0001)": 0.406, "(10-10)": 0.528, "(11-20)": 0.517, "(10-11)": 0.499, "mean over all planes": 0.489}, "area_of_both_spins_per_A2": 19.9, "mean_speed_1e5_m_s": 8.07, "states_per_eV_and_atom": 0.301}, "TASK": {"rho_lambda_1e-16_ohm_m2": {"along a": 13.1, "along c": 20.1, "mean": 14.8}, "ballistic_conductance_1e15_S_m2": {"(0001)": 0.422, "(10-10)": 0.544, "(11-20)": 0.532, "(10-11)": 0.517, "mean over all planes": 0.507}, "area_of_both_spins_per_A2": 20.7, "mean_speed_1e5_m_s": 8.51, "states_per_eV_and_atom": 0.293}, "HSE06": {"rho_lambda_1e-16_ohm_m2": {"along a": 12.2, "along c": 17.7, "mean": 13.6}, "ballistic_conductance_1e15_S_m2": {"(0001)": 0.471, "(10-10)": 0.588, "(11-20)": 0.572, "(10-11)": 0.563, "mean over all planes": 0.552}, "area_of_both_spins_per_A2": 22.5, "mean_speed_1e5_m_s": 10.2, "states_per_eV_and_atom": 0.255}}, "mean_rho_lambda": {"range_across_methods_as_percent_of_their_mean": 12.0, "over_copper's_in_the_same_functional": {"r²SCAN": 2.22, "PBEsol": 2.16, "RPBE": 2.18, "r²SCAN with spin–orbit coupling": 2.22, "LAK": 2.32, "TASK": 2.25, "HSE06": 2.06}}, "sheets_in_r²SCAN_at_0_K_with_at_least_1_percent_of_the_area": [{"copies": 1, "form": "open", "percent_of_the_area": 42.0, "mean_speed_1e5_m_s": 7.77}, {"copies": 1, "form": "open", "percent_of_the_area": 30.0, "mean_speed_1e5_m_s": 8.85}, {"copies": 1, "form": "closed, around holes", "percent_of_the_area": 18.0, "mean_speed_1e5_m_s": 9.71}, {"copies": 2, "form": "closed, around electrons", "percent_of_the_area": 11.0, "mean_speed_1e5_m_s": 3.3}], "percent_of_the_projected_states_within_0.1_eV_of_the_Fermi_level_in_r²SCAN": {"Ni s": 2, "Ni p": 3, "Ni d": 50, "In s": 6, "In p": 38, "In d": 1}, "notes_on_the_results": {"doubts": ["In HSE06 the program warned of a possible lower state, with a gap or unpaired spins, though true metals can get that warning too. A search of the primitive cell found none."]}, "run_times": ["r²SCAN relaxation of the crystal, with a search for lower electronic states, in the DFT code (5 atoms): 100 s on 32 vCPUs (AMD EPYC 9755).", "PBEsol relaxation of the crystal, with a search for lower electronic states, in the DFT code (5 atoms): 67 s on 32 vCPUs (AMD EPYC 9755).", "RPBE relaxation of the crystal, with a search for lower electronic states, in the DFT code (5 atoms): 60 s on 32 vCPUs (AMD EPYC 9755).", "r²SCAN Fermi surface, in the DFT code (5 atoms): 27 s on 16 vCPUs (AMD EPYC 9755).", "PBEsol Fermi surface, in the DFT code (5 atoms): 12 s on 16 vCPUs (Intel Xeon 6975P-C).", "RPBE Fermi surface, in the DFT code (5 atoms): 10 s on 16 vCPUs (Intel Xeon 6975P-C).", "r²SCAN with spin–orbit coupling Fermi surface, in the DFT code (5 atoms): 38 s on 16 vCPUs (Intel Xeon 6975P-C).", "LAK Fermi surface, in the DFT code (5 atoms): 8 s on 16 vCPUs (AMD EPYC 9R45).", "TASK Fermi surface, in the DFT code (5 atoms): 19 s on 16 vCPUs (Intel Xeon Platinum 8375C).", "HSE06 Fermi surface, in the DFT code (5 atoms): 52 s on 16 vCPUs (Intel Xeon).", "HSE06 Fermi surface after a search for lower electronic states, in the DFT code (5 atoms): 157 s on 16 vCPUs (Intel Xeon 6975P-C)."]}